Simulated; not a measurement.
{"series": "Selective deposition: Hf(NMe₂)₄ [tetrakis(dimethylamido)hafnium] on a layer of thiophene on each surface", "what_changes": "the surface", "about": "These values are gathered from the members' own records, and the series may have further members that aren't given here. A pair of members is compared in the methods that have both. The methods disagree on it if two put it in opposite orders, each by more than any stated margin, and it's otherwise too close to tell if one is within that margin. Signs are counted likewise. A percentage is null where the mean size is within the margin. Agreement between methods doesn't show that they're right.", "quantities": [{"quantity": "the whole precursor's adsorption energy on the full layer, in eV", "methods_and_checks": ["Plane-wave PAW DFT on slabs in the DFT code. Learned potentials proposed the structures, r²SCAN+rVV10 converged them, and any other method is a single point on those. Energies have no zero-point terms. Each member has the fastest of its searched reactions, by transition-state theory at 250 °C and 10 Pa, so the sort can change along the series. A product can fall back until its by-product leaves, or until a further step uses it up, which is assumed to take a second. An H atom that splits off an arriving molecule on a metal is assumed not to return. The layer is one packing in a small periodic cell, on an ideal slab, and a missing molecule repeats in every cell. A real layer has a range of gaps, and boundaries and dirt, and can spread aside to make room. A co-reactant can also change it, as by hydrolysing a silane's remaining ligands. So these numbers don't say whether a real film grows. No barrier in a layer has been checked against a measurement. Forty cases on layers were searched again, from another seed and with twice the effort. In r²SCAN+rVV10, 76 bound states moved by 0.06 eV on average (5% of the binding), and three were lower by 0.2 to 0.9 eV. 126 reactions' tops moved by 0.15 eV (13% of their mean distance from the gas's level): 12 were lower by 0.2 to 1.3 eV, and 14 higher by 0.2 to 1.0. So the fastest rate at 250 °C moved over a hundredfold on 17 of 75 faces. Both searches share their potentials and their rules for sites, and can miss the same path. These are calculated steps on ideal slabs, and no forecast of whether or where a film grows, even where the methods agree. A rule that we built on such steps called 22 of 50 published cases of selective deposition rightly (44%), where always saying “no selectivity” gets 25."], "members": [{"member": "bare Cu(111)", "r²SCAN+rVV10": -0.61, "rev-vdW-DF2": -0.47, "optB88-vdW": -0.72}, {"member": "bare Ru(0001)", "r²SCAN+rVV10": -1.03, "rev-vdW-DF2": -0.8, "optB88-vdW": -1.09}, {"member": "bare W(110)", "r²SCAN+rVV10": -0.99, "rev-vdW-DF2": -0.85, "optB88-vdW": -1.14}], "agreement": {"margin": 0.1, "all methods": {"on_each_member's_sign": {"agree": 3, "disagree": 0}, "on_each_pair's_order": {"agree": 2, "disagree": 0, "too_close_to_tell": 1}}, "rev-vdW-DF2 against r²SCAN+rVV10": {"on_each_member's_sign": {"agree": 3, "disagree": 0}, "on_each_pair's_order": {"agree": 2, "disagree": 0, "too_close_to_tell": 1}, "mean_difference": 0.17, "mean_absolute_difference_as_percent_of_the_mean_size": 19.4, "mean_absolute_difference_in_changes_between_members_as_percent_of_their_mean_size": 21.4}, "optB88-vdW against r²SCAN+rVV10": {"on_each_member's_sign": {"agree": 3, "disagree": 0}, "on_each_pair's_order": {"agree": 2, "disagree": 0, "too_close_to_tell": 1}, "mean_difference": -0.107, "mean_absolute_difference_as_percent_of_the_mean_size": 12.2, "mean_absolute_difference_in_changes_between_members_as_percent_of_their_mean_size": 21.4}}}, {"quantity": "the energy of the fastest reaction's top on the full layer, from the reactants, in eV", "methods_and_checks": ["Plane-wave PAW DFT on slabs in the DFT code. Learned potentials proposed the structures, r²SCAN+rVV10 converged them, and any other method is a single point on those. Energies have no zero-point terms. Each member has the fastest of its searched reactions, by transition-state theory at 250 °C and 10 Pa, so the sort can change along the series. A product can fall back until its by-product leaves, or until a further step uses it up, which is assumed to take a second. An H atom that splits off an arriving molecule on a metal is assumed not to return. The layer is one packing in a small periodic cell, on an ideal slab, and a missing molecule repeats in every cell. A real layer has a range of gaps, and boundaries and dirt, and can spread aside to make room. A co-reactant can also change it, as by hydrolysing a silane's remaining ligands. So these numbers don't say whether a real film grows. No barrier in a layer has been checked against a measurement. Forty cases on layers were searched again, from another seed and with twice the effort. In r²SCAN+rVV10, 76 bound states moved by 0.06 eV on average (5% of the binding), and three were lower by 0.2 to 0.9 eV. 126 reactions' tops moved by 0.15 eV (13% of their mean distance from the gas's level): 12 were lower by 0.2 to 1.3 eV, and 14 higher by 0.2 to 1.0. So the fastest rate at 250 °C moved over a hundredfold on 17 of 75 faces. Both searches share their potentials and their rules for sites, and can miss the same path. These are calculated steps on ideal slabs, and no forecast of whether or where a film grows, even where the methods agree. A rule that we built on such steps called 22 of 50 published cases of selective deposition rightly (44%), where always saying “no selectivity” gets 25."], "members": [{"member": "bare Cu(111)", "note": "Hf(NMe₂)₄ → C₈H₂₃HfN₄* + H*, by C–H scission. Its product has a HfC₈H₂₃N₄ with no bond to the face or the layer. Whether that would stay wasn't calculated. Somewhere on its path inhibitors have moved across the face, with no barrier calculated for that.", "r²SCAN+rVV10": 1.26, "rev-vdW-DF2": 1.49, "optB88-vdW": 1.21}, {"member": "bare Ru(0001)", "note": "Hf(NMe₂)₄ → C₈H₂₃HfN₄* + H*, by C–H scission.", "r²SCAN+rVV10": -0.55, "rev-vdW-DF2": -0.3, "optB88-vdW": -0.51}, {"member": "bare W(110)", "note": "Hf(NMe₂)₄ → C₈H₂₃HfN₄* + H*, by C–H scission.", "r²SCAN+rVV10": 0.02, "rev-vdW-DF2": 0.2, "optB88-vdW": -0.04}], "agreement": {"margin": 0.1, "all methods": {"on_each_member's_sign": {"agree": 2, "disagree": 0, "too_close_to_tell": 1}, "on_each_pair's_order": {"agree": 3, "disagree": 0}}, "rev-vdW-DF2 against r²SCAN+rVV10": {"on_each_member's_sign": {"agree": 2, "disagree": 0, "too_close_to_tell": 1}, "on_each_pair's_order": {"agree": 3, "disagree": 0}, "mean_difference": 0.22, "mean_absolute_difference_as_percent_of_the_mean_size": 36.1, "mean_absolute_difference_in_changes_between_members_as_percent_of_their_mean_size": 3.9}, "optB88-vdW against r²SCAN+rVV10": {"on_each_member's_sign": {"agree": 2, "disagree": 0, "too_close_to_tell": 1}, "on_each_pair's_order": {"agree": 3, "disagree": 0}, "mean_difference": -0.0233, "mean_absolute_difference_as_percent_of_the_mean_size": 8.2, "mean_absolute_difference_in_changes_between_members_as_percent_of_their_mean_size": 5.5}}}, {"quantity": "the whole precursor's adsorption energy on the layer with one molecule missing, in eV", "methods_and_checks": ["Plane-wave PAW DFT on slabs in the DFT code. Learned potentials proposed the structures, r²SCAN+rVV10 converged them, and any other method is a single point on those. Energies have no zero-point terms. Each member has the fastest of its searched reactions, by transition-state theory at 250 °C and 10 Pa, so the sort can change along the series. A product can fall back until its by-product leaves, or until a further step uses it up, which is assumed to take a second. An H atom that splits off an arriving molecule on a metal is assumed not to return. The layer is one packing in a small periodic cell, on an ideal slab, and a missing molecule repeats in every cell. A real layer has a range of gaps, and boundaries and dirt, and can spread aside to make room. A co-reactant can also change it, as by hydrolysing a silane's remaining ligands. So these numbers don't say whether a real film grows. No barrier in a layer has been checked against a measurement. Forty cases on layers were searched again, from another seed and with twice the effort. In r²SCAN+rVV10, 76 bound states moved by 0.06 eV on average (5% of the binding), and three were lower by 0.2 to 0.9 eV. 126 reactions' tops moved by 0.15 eV (13% of their mean distance from the gas's level): 12 were lower by 0.2 to 1.3 eV, and 14 higher by 0.2 to 1.0. So the fastest rate at 250 °C moved over a hundredfold on 17 of 75 faces. Both searches share their potentials and their rules for sites, and can miss the same path. These are calculated steps on ideal slabs, and no forecast of whether or where a film grows, even where the methods agree. A rule that we built on such steps called 22 of 50 published cases of selective deposition rightly (44%), where always saying “no selectivity” gets 25."], "members": [{"member": "bare Cu(111)", "r²SCAN+rVV10": -0.86, "rev-vdW-DF2": -0.69, "optB88-vdW": -1.01}, {"member": "bare Ru(0001)", "r²SCAN+rVV10": -1.67, "rev-vdW-DF2": -1.18, "optB88-vdW": -1.35}, {"member": "bare W(110)", "r²SCAN+rVV10": -1.13, "rev-vdW-DF2": -0.94, "optB88-vdW": -1.17}], "agreement": {"margin": 0.1, "all methods": {"on_each_member's_sign": {"agree": 3, "disagree": 0}, "on_each_pair's_order": {"agree": 3, "disagree": 0}}, "rev-vdW-DF2 against r²SCAN+rVV10": {"on_each_member's_sign": {"agree": 3, "disagree": 0}, "on_each_pair's_order": {"agree": 3, "disagree": 0}, "mean_difference": 0.283, "mean_absolute_difference_as_percent_of_the_mean_size": 23.2, "mean_absolute_difference_in_changes_between_members_as_percent_of_their_mean_size": 39.5}, "optB88-vdW against r²SCAN+rVV10": {"on_each_member's_sign": {"agree": 3, "disagree": 0}, "on_each_pair's_order": {"agree": 3, "disagree": 0}, "mean_difference": 0.0433, "mean_absolute_difference_as_percent_of_the_mean_size": 13.9, "mean_absolute_difference_in_changes_between_members_as_percent_of_their_mean_size": 58.0}}}, {"quantity": "the energy of the fastest reaction's top on the layer with one molecule missing, from the reactants, in eV", "methods_and_checks": ["Plane-wave PAW DFT on slabs in the DFT code. Learned potentials proposed the structures, r²SCAN+rVV10 converged them, and any other method is a single point on those. Energies have no zero-point terms. Each member has the fastest of its searched reactions, by transition-state theory at 250 °C and 10 Pa, so the sort can change along the series. A product can fall back until its by-product leaves, or until a further step uses it up, which is assumed to take a second. An H atom that splits off an arriving molecule on a metal is assumed not to return. The layer is one packing in a small periodic cell, on an ideal slab, and a missing molecule repeats in every cell. A real layer has a range of gaps, and boundaries and dirt, and can spread aside to make room. A co-reactant can also change it, as by hydrolysing a silane's remaining ligands. So these numbers don't say whether a real film grows. No barrier in a layer has been checked against a measurement. Forty cases on layers were searched again, from another seed and with twice the effort. In r²SCAN+rVV10, 76 bound states moved by 0.06 eV on average (5% of the binding), and three were lower by 0.2 to 0.9 eV. 126 reactions' tops moved by 0.15 eV (13% of their mean distance from the gas's level): 12 were lower by 0.2 to 1.3 eV, and 14 higher by 0.2 to 1.0. So the fastest rate at 250 °C moved over a hundredfold on 17 of 75 faces. Both searches share their potentials and their rules for sites, and can miss the same path. These are calculated steps on ideal slabs, and no forecast of whether or where a film grows, even where the methods agree. A rule that we built on such steps called 22 of 50 published cases of selective deposition rightly (44%), where always saying “no selectivity” gets 25."], "members": [{"member": "bare Cu(111)", "note": "Hf(NMe₂)₄ → C₈H₂₃HfN₄* + H*, by C–H scission. Its product has a HfC₈H₂₃N₄ with no bond to the face or the layer. Whether that would stay wasn't calculated.", "r²SCAN+rVV10": 0.38, "rev-vdW-DF2": 0.54, "optB88-vdW": 0.21}, {"member": "bare Ru(0001)", "note": "Hf(NMe₂)₄ → C₈H₂₃HfN₄* + H*, by C–H scission.", "r²SCAN+rVV10": -1.24, "rev-vdW-DF2": -0.76, "optB88-vdW": -0.82}, {"member": "bare W(110)", "note": "Hf(NMe₂)₄ → C₈H₂₃HfN₄* + H*, by C–H scission.", "r²SCAN+rVV10": -0.46, "rev-vdW-DF2": -0.29, "optB88-vdW": -0.44}], "agreement": {"margin": 0.1, "all methods": {"on_each_member's_sign": {"agree": 3, "disagree": 0}, "on_each_pair's_order": {"agree": 3, "disagree": 0}}, "rev-vdW-DF2 against r²SCAN+rVV10": {"on_each_member's_sign": {"agree": 3, "disagree": 0}, "on_each_pair's_order": {"agree": 3, "disagree": 0}, "mean_difference": 0.27, "mean_absolute_difference_as_percent_of_the_mean_size": 38.9, "mean_absolute_difference_in_changes_between_members_as_percent_of_their_mean_size": 19.8}, "optB88-vdW against r²SCAN+rVV10": {"on_each_member's_sign": {"agree": 3, "disagree": 0}, "on_each_pair's_order": {"agree": 3, "disagree": 0}, "mean_difference": 0.09, "mean_absolute_difference_as_percent_of_the_mean_size": 29.3, "mean_absolute_difference_in_changes_between_members_as_percent_of_their_mean_size": 36.4}}}]}